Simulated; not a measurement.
{"material": "Pnma NiGe(001) on Fm-3m Li₂Se(111)", "family": "metals on semiconductors and insulators", "design": {"substrate": "Li2Se", "film": "NiGe", "fit": 1}, "method": "One abrupt interface between two stoichiometric slabs in vacuum, at 0 K, with the film strained to the substrate. Indices are on the axes of each space group's standard setting. Each crystal was relaxed beforehand in r²SCAN+rVV10 in VASP. The learned potential PET-MAD ranked its faces and endings, and with D3 chose the arrangement, and but for magnetic metals and some other magnets set the film's thinning and inner displacements and each slab's far face, which DFT holds as they are. r²SCAN+rVV10 in our DFT code (PAW, 480 eV, dipole correction) relaxed up to 6 Å on each side of the interface, and the same atoms of each slab alone, for up to three pairs of endings. The values are those of the pair with the highest work of separation less the cost of its two cuts, which is the potential's less what the bare slabs gain in DFT. Band edges are those of the unstrained bulk crystals in HSE06, plus any spin–orbit shift from r²SCAN in VASP, lined up by the atoms' potentials in each slab's middle, and followed to the interface along any field there.", "check_against_measurements": {"summary": "The barriers were compared with published measurements on 249 pairs, whatever face was measured and with a pair's two barriers related by its measured gap, and were 0.45 eV off for electrons and 0.53 for holes (root mean square), with the largest misses on wide gaps. Their differences between two substrates under one metal beat predicting none, though for electrons only narrowly without the gaps of over 5 eV, but those between two metals on one substrate didn't: they were 0.44 eV off against 0.38, though 70% of those measured at 0.2 eV or more had the right sign. The works were compared with those of 62 pairs, mostly from liquid drops on ceramics or glass and then raised by 28% (the median by which the solid metals' calculated surface energies exceed their liquids' measured surface tensions), and were 0.76 J/m² too high on average, most of all on nitrides, SiC and diamond, and their differences were worse than predicting none (1.04 against 0.54 J/m²). The dipole is unchecked. Where two metals' barriers were calculated to differ by 0.65 eV or more, the measured difference was typically a third of that, so a ranking of metals is the calculation's, and may not hold in real contacts. The 25 electron barriers that were calculated at 0.6 eV or less, with 1.5 eV or more for holes, were 0.5 eV too low on average. About a fifth of the library was added after this comparison: most of its magnets, ordered alloys and semimetals, every crystal of over 24 atoms, and those with Pr, Nd or a noble gas. Eleven electron barriers with those metals, seven of them Cr's, were then 0.77 eV off, or 0.43 without Cr on BN, which was 2.2 eV too low. Three more were stopped unfinished.", "properties": {"electron barrier": {"bar": "missed, with an error in a change of substrate of 0.63 eV, against a bar of 0.40 and 1.31 for predicting no change", "least_change_taken_as_resolved": "0.65 eV"}, "hole barrier": {"bar": "missed, with an error in a change of substrate of 0.80 eV, against a bar of 0.40 and 1.71 for predicting no change", "least_change_taken_as_resolved": "0.8 eV"}}, "failed": {"a barrier's change between two metals on one substrate": "an error of 0.44 eV, against a bar of 0.40 and 0.38 for predicting no change", "work of separation": "an error in a change of 1.04 J/m², against a bar of 0.45 and 0.54 for predicting no change"}}, "known_limit": "Against measurements of liquid metals on crystals with a gap, this method's works of separation did worse than predicting no change. They are those of ideal, clean faces, and can be many times the measured ones, above all on diamond, SiC and nitrides. Our DFT code often warns that a k-mesh, which is shifted off Γ, lacks the crystal's symmetry. For 107 bulk crystals with that warning, the HSE06 gaps were within 0.1 eV of VASP's. Its effect on the slabs is untested.", "warnings": ["Nothing tests how far the two crystals would react in time, or whether this interface could be grown. Other faces, endings or oxygen contents can give very different values."], "substrate": {"formula": "Li2Se", "space_group": "Fm-3m", "lattice_lengths_A": [5.954, 5.954, 5.954], "face": "(111)", "cells_in_the_ending": 1, "outer_planes_before_relaxing": "Li, Se at 0.9 Å, Li at 1.7 Å", "on_the_relaxed_bare_face": "each element's outermost atom lies at a depth of 0.0 Å for Li and 0.7 Å for Se", "hse06_gap_eV": 3.68, "r2scan_rvv10_gap_without_spin_orbit_coupling_eV": 3.4, "spin_orbit_coupling_included": true, "bare_ionisation_energy_eV": 4.9, "bare_electron_affinity_eV": 1.23}, "film": {"formula": "NiGe", "space_group": "Pnma", "lattice_lengths_A": [5.315, 3.426, 5.777], "face": "(001)", "cells_in_the_ending": 1, "outer_planes_before_relaxing": "Ge, Ni at 0.6 Å, Ni at 1.3 Å, Ge at 1.9 Å", "on_the_relaxed_bare_face": "each element's outermost atom lies at a depth of 0.0 Å for Ge and 0.8 Å for Ni", "note": "The lattice lengths are the unstrained crystal's, and the bare levels the strained film's.", "bare_work_function_eV": 4.65}, "fit": "7 cells of NiGe(001) on 8 of Li₂Se(111), with [130] along [2-31], in 122.8 Å² and 256 atoms; the film is strained by +0.2% and −3.9% in the plane and +2.4% along its normal", "values": {"electron_barrier_eV": 1.95, "hole_barrier_eV": 1.72, "work_of_separation_J_per_m2": 0.53, "shortest_distance_across_A": 2.54, "interface_dipole_eV": 1.47}, "standard_errors": {}, "definitions": {"electron_barrier_eV": "The substrate's conduction edge less the Fermi level.", "hole_barrier_eV": "The Fermi level less the substrate's valence edge.", "work_of_separation_J_per_m2": "The energy to part the interface into two relaxed slabs, with the film still strained.", "shortest_distance_across_A": "The shortest distance between an atom of the substrate and one of the film.", "interface_dipole_eV": "How far joining raises the film's levels against the substrate's, from where a common vacuum level puts them."}, "search": ["the learned potential PET-MAD, with D3's dispersion, relaxed 32 placings, and has a work of separation of 0.64 J/m² for this one", "Li₂Se ends, before relaxing and in one cell of its face, in Li, Se at 0.9 Å, Li at 1.7 Å", "NiGe ends, before relaxing and in one cell of its face, in Ge, Ni at 0.6 Å, Ni at 1.3 Å, Ge at 1.9 Å"], "other_endings": [], "bonding": "shortest distance across 2.54 Å (Ge–Li, the film's atom first); contacts within 1.17 times their covalent radii and 0.7 Å of both atoms' shortest: Ge–Li 5.7 per nm² at 2.54–2.88 Å, Ge–Se 2.4 per nm² at 2.55–2.76 Å, Ni–Li 2.4 per nm² at 2.72–2.90 Å", "structure": {"cell_A": [[-2.105, 10.938, 0.0], [-10.525, -3.646, 0.0], [0.0, 0.0, 44.8]], "symbols": "Li Se Li Li Se Li Li Se Li Li Se Li Li Se Li Li Se Li Li Se Li Li Se Li Li Se Li Li Se Li Li Se Li Li Se Li Li Se Li Li Se Li Li Se Li Li Se Li Li Se Li Li Se Li Li Se Li Li Se Li Li Se Li Li Se Li Li Se Li Li Se Li Li Se Li Li Se Li Li Se Li Li Se Li Li Se Li Li Se Li Li Se Li Li Se Li Li Se Li Li Se Li Li Se Li Li Se Li Li Se Li Li Se Li Li Se Li Li Se Li Li Se Li Li Se Li Li Se Li Li Se Li Li Se Li Li Se Li Li Se Li Li Se Li Ge Ni Ni Ge Ge Ni Ni Ge Ge Ni Ni Ge Ge Ni Ni Ge Ge Ni Ni Ge Ge Ni Ni Ge Ge Ni Ni Ge Ge Ni Ni Ge Ge Ni Ni Ge Ge Ni Ni Ge Ge Ni Ni Ge Ge Ni Ni Ge Ge Ni Ni Ge Ge Ni Ni Ge Ge Ni Ni Ge Ge Ni Ni Ge Ge Ni Ni Ge Ge Ni Ni Ge Ge Ni Ni Ge Ge Ni Ni Ge Ge Ni Ni Ge Ge Ni Ni Ge Ge Ni Ni Ge Ge Ni Ni Ge Ge Ni Ni Ge Ge Ni Ni Ge Ge Ni Ni Ge Ge Ni Ni Ge", "substrate_atoms": 144, "positions_from_the_learned_potential_A": [[-8.42, 0.0, 6.71], [-6.31, 1.22, 7.38], [-8.42, 2.44, 8.28], [-6.32, 1.21, 9.97], [-8.42, 2.43, 10.84], [-8.42, -0.0, 11.68], [-8.42, 2.43, 13.4], [-8.42, -0.0, 14.26], [-6.32, 1.22, 15.12], [-8.42, -0.0, 16.84], [-6.32, 1.22, 17.7], [-8.42, 2.43, 18.55], [-6.32, 1.22, 20.27], [-8.44, 2.42, 21.16], [-8.42, 0.02, 21.99], [-8.43, 2.47, 23.8], [-8.43, 0.07, 24.82], [-6.08, 1.32, 25.46], [-10.52, 3.65, 6.71], [-8.42, 4.86, 7.38], [-10.52, 6.08, 8.28], [-8.42, 4.86, 9.97], [-10.53, 6.08, 10.84], [-10.53, 3.65, 11.68], [-10.53, 6.08, 13.4], [-10.53, 3.65, 14.26], [-8.42, 4.86, 15.12], [-10.53, 3.65, 16.84], [-8.42, 4.86, 17.7], [-10.53, 6.08, 18.55], [-8.42, 4.86, 20.27], [-10.52, 6.06, 21.16], [-10.53, 3.64, 21.94], [-10.47, 6.05, 23.8], [-10.6, 3.56, 24.64], [-8.05, 5.14, 25.83], [-4.21, 0.0, 6.71], [-2.1, 1.22, 7.38], [-4.21, 2.44, 8.28], [-2.11, 1.21, 9.97], [-4.21, 2.43, 10.84], [-4.21, -0.0, 11.68], [-4.21, 2.43, 13.4], [-4.21, -0.0, 14.26], [-2.1, 1.22, 15.12], [-4.21, -0.0, 16.84], [-2.1, 1.22, 17.7], [-4.21, 2.43, 18.55], [-2.1, 1.22, 20.27], [-4.22, 2.44, 21.09], [-4.22, 0.0, 21.91], [-4.26, 2.45, 23.62], [-4.2, -0.0, 24.4], [-2.12, 1.16, 25.0], [-6.31, 3.65, 6.71], [-4.21, 4.86, 7.38], [-6.31, 6.08, 8.28], [-4.21, 4.86, 9.97], [-6.32, 6.08, 10.84], [-6.32, 3.65, 11.68], [-6.32, 6.08, 13.4], [-6.32, 3.65, 14.26], [-4.21, 4.86, 15.12], [-6.32, 3.65, 16.84], [-4.21, 4.86, 17.7], [-6.32, 6.08, 18.55], [-4.21, 4.86, 20.27], [-6.33, 6.08, 21.09], [-6.33, 3.66, 21.97], [-6.38, 6.07, 23.62], [-6.36, 3.67, 24.52], [-4.33, 4.94, 25.18], [-8.42, 7.29, 6.71], [-6.31, 8.51, 7.38], [-6.31, -1.21, 8.28], [-6.32, 8.51, 9.97], [-6.32, -1.22, 10.84], [-8.42, 7.29, 11.68], [-6.32, -1.22, 13.4], [-8.42, 7.29, 14.26], [-6.32, 8.51, 15.12], [-8.42, 7.29, 16.84], [-6.32, 8.51, 17.7], [-6.32, -1.22, 18.55], [-6.32, 8.51, 20.27], [-6.35, -1.2, 21.14], [-8.44, 7.31, 21.99], [-6.31, -1.2, 23.74], [-8.43, 7.32, 24.53], [-6.27, 8.52, 25.28], [-10.52, -3.64, 6.71], [-8.42, -2.43, 7.38], [-10.52, -1.21, 8.28], [-8.42, -2.43, 9.97], [-10.53, -1.22, 10.84], [0.0, 0.0, 11.68], [-10.53, -1.22, 13.4], [0.0, 0.0, 14.26], [-8.42, -2.43, 15.12], [0.0, 0.0, 16.84], [-8.42, -2.43, 17.7], [-10.53, -1.22, 18.55], [-8.42, -2.43, 20.27], [-10.5, -1.23, 21.21], [-12.6, 7.25, 22.01], [-10.45, -1.2, 23.85], [-12.58, 7.15, 24.68], [-8.14, -2.47, 25.96], [-2.1, 3.65, 6.71], [-10.52, 1.22, 7.38], [-2.1, 6.08, 8.28], [-10.53, 1.21, 9.97], [-2.11, 6.08, 10.84], [-2.1, 3.65, 11.68], [-2.1, 6.08, 13.4], [-2.1, 3.65, 14.26], [-10.53, 1.22, 15.12], [-2.1, 3.65, 16.84], [-10.53, 1.22, 17.7], [-2.1, 6.08, 18.55], [-10.53, 1.22, 20.27], [-2.09, 6.07, 21.11], [-2.11, 3.63, 21.97], [-2.15, 6.02, 23.65], [-2.14, 3.63, 24.5], [-10.75, 1.13, 25.77], [-4.21, 7.29, 6.71], [-2.1, 8.51, 7.38], [-4.21, 9.73, 8.28], [-2.11, 8.51, 9.97], [-4.21, 9.72, 10.84], [-4.21, 7.29, 11.68], [-4.21, 9.72, 13.4], [-4.21, 7.29, 14.26], [-2.1, 8.51, 15.12], [-4.21, 7.29, 16.84], [-2.1, 8.51, 17.7], [-4.21, 9.72, 18.55], [-2.1, 8.51, 20.27], [-4.19, 9.73, 21.1], [-4.22, 7.29, 21.9], [-4.2, 9.64, 23.64], [-4.25, 7.27, 24.4], [-2.33, 8.19, 25.65], [-4.48, 1.67, 38.09], [-4.63, -0.53, 37.45], [-2.57, 0.99, 36.88], [-2.37, 3.23, 36.26], [-3.87, 0.02, 35.24], [-3.66, 2.27, 34.57], [-1.57, 3.82, 33.95], [-1.79, 1.57, 33.25], [-4.49, 1.66, 32.3], [-4.67, -0.58, 31.59], [-2.63, 0.97, 30.96], [-2.38, 3.23, 30.37], [-3.82, 0.03, 29.11], [-3.81, 2.41, 28.74], [-1.38, 3.58, 28.27], [-1.98, 1.46, 27.58], [-10.8, 1.15, 38.09], [-10.95, -1.05, 37.45], [-8.88, 0.47, 36.88], [-8.68, 2.71, 36.26], [-10.19, -0.5, 35.24], [-9.97, 1.75, 34.57], [-7.88, 3.3, 33.95], [-8.1, 1.05, 33.25], [-10.8, 1.17, 32.3], [-11.0, -1.08, 31.62], [-8.87, 0.49, 31.07], [-8.77, 2.7, 30.22], [-9.81, -0.34, 29.19], [-10.07, 1.83, 28.41], [-7.92, 3.2, 28.03], [-8.14, 0.91, 27.32], [-4.48, 10.0, 38.09], [-4.63, 7.81, 37.45], [-2.57, 9.33, 36.88], [-0.26, 0.63, 36.26], [-3.87, 8.35, 35.24], [-1.55, -0.34, 34.57], [-9.99, -2.43, 33.95], [-12.31, 6.26, 33.25], [-4.46, 10.0, 32.3], [-4.67, 7.75, 31.6], [-2.51, 9.3, 31.01], [-0.3, 0.62, 30.36], [-3.79, 8.31, 29.39], [-1.42, -0.49, 28.66], [-10.21, -2.29, 28.2], [-12.06, 6.54, 27.33], [-8.69, -1.46, 38.09], [-10.95, 7.28, 37.45], [-6.78, -2.13, 36.88], [-6.58, 0.11, 36.26], [-10.19, 7.83, 35.24], [-7.87, -0.86, 34.57], [-5.78, 0.69, 33.95], [-6.0, -1.55, 33.25], [-8.68, -1.48, 32.3], [-10.97, 7.21, 31.58], [-6.8, -2.15, 30.98], [-6.58, 0.08, 30.31], [-10.29, 7.8, 29.28], [-7.61, -1.07, 28.53], [-5.92, 0.8, 28.11], [-5.55, -1.32, 27.38], [-2.38, 7.4, 38.09], [-2.53, 5.2, 37.45], [-10.99, 3.08, 36.88], [-10.79, 5.32, 36.26], [-1.77, 5.75, 35.24], [-1.55, 8.0, 34.57], [-9.99, 5.9, 33.95], [-10.21, 3.66, 33.25], [-2.35, 7.4, 32.33], [-2.58, 5.18, 31.59], [-11.04, 3.08, 30.93], [-10.77, 5.29, 30.21], [-1.78, 5.81, 29.12], [-1.59, 8.1, 28.45], [-9.9, 5.86, 28.03], [-10.16, 3.75, 27.15], [-8.69, 6.88, 38.09], [-8.84, 4.68, 37.45], [-6.78, 6.2, 36.88], [-6.58, 8.44, 36.26], [-8.08, 5.23, 35.24], [-7.87, 7.48, 34.57], [-5.78, 9.03, 33.95], [-6.0, 6.78, 33.25], [-8.68, 6.87, 32.3], [-8.9, 4.63, 31.56], [-6.81, 6.2, 30.97], [-6.59, 8.44, 30.3], [-7.93, 5.26, 29.16], [-8.01, 7.64, 28.64], [-5.65, 8.81, 28.12], [-6.15, 6.66, 27.49], [-6.59, 4.27, 38.09], [-6.74, 2.08, 37.45], [-4.67, 3.6, 36.88], [-4.47, 5.84, 36.26], [-5.98, 2.62, 35.24], [-5.76, 4.87, 34.57], [-3.67, 6.42, 33.95], [-3.89, 4.18, 33.25], [-6.59, 4.29, 32.31], [-6.83, 2.06, 31.61], [-4.69, 3.6, 31.01], [-4.49, 5.82, 30.28], [-6.09, 2.64, 29.41], [-5.57, 4.7, 28.57], [-3.85, 6.54, 28.01], [-3.45, 4.34, 27.54]], "relaxed_positions_A": [[-8.42, 0.0, 6.71], [-6.31, 1.22, 7.38], [-8.42, 2.44, 8.28], [-6.32, 1.21, 9.97], [-8.42, 2.43, 10.84], [-8.42, 0.0, 11.68], [-8.42, 2.43, 13.4], [-8.42, 0.0, 14.26], [-6.32, 1.22, 15.12], [-8.42, 0.0, 16.84], [-6.32, 1.22, 17.7], [-8.42, 2.43, 18.55], [-6.32, 1.22, 20.27], [-8.44, 2.43, 21.17], [-8.42, 0.03, 21.99], [-8.43, 2.47, 23.82], [-8.43, 0.07, 24.86], [-6.06, 1.37, 25.5], [-10.52, 3.65, 6.71], [-8.42, 4.86, 7.38], [-10.52, 6.08, 8.28], [-8.42, 4.86, 9.97], [-10.53, 6.08, 10.84], [-10.53, 3.65, 11.68], [-10.53, 6.08, 13.4], [-10.53, 3.65, 14.26], [-8.42, 4.86, 15.12], [-10.53, 3.65, 16.84], [-8.42, 4.86, 17.7], [-10.53, 6.08, 18.55], [-8.42, 4.86, 20.27], [-10.53, 6.06, 21.16], [-10.53, 3.64, 21.95], [-10.48, 6.05, 23.81], [-10.61, 3.57, 24.68], [-8.02, 5.18, 25.82], [-4.21, 0.0, 6.71], [-2.1, 1.22, 7.38], [-4.21, 2.44, 8.28], [-2.11, 1.21, 9.97], [-4.21, 2.43, 10.84], [-4.21, 0.0, 11.68], [-4.21, 2.43, 13.4], [-4.21, 0.0, 14.26], [-2.1, 1.22, 15.12], [-4.21, 0.0, 16.84], [-2.1, 1.22, 17.7], [-4.21, 2.43, 18.55], [-2.1, 1.22, 20.27], [-4.22, 2.44, 21.08], [-4.21, 0.0, 21.92], [-4.26, 2.44, 23.62], [-4.21, -0.0, 24.4], [-2.17, 1.16, 25.01], [-6.31, 3.65, 6.71], [-4.21, 4.86, 7.38], [-6.31, 6.08, 8.28], [-4.21, 4.86, 9.97], [-6.32, 6.08, 10.84], [-6.32, 3.65, 11.68], [-6.32, 6.08, 13.4], [-6.32, 3.65, 14.26], [-4.21, 4.86, 15.12], [-6.32, 3.65, 16.84], [-4.21, 4.86, 17.7], [-6.32, 6.08, 18.55], [-4.21, 4.86, 20.27], [-6.33, 6.08, 21.09], [-6.33, 3.66, 21.98], [-6.39, 6.08, 23.64], [-6.36, 3.68, 24.52], [-4.31, 4.9, 25.17], [-8.42, 7.29, 6.71], [-6.31, 8.51, 7.38], [-6.31, -1.21, 8.28], [-6.32, 8.51, 9.97], [-6.32, -1.22, 10.84], [-8.42, 7.29, 11.68], [-6.32, -1.22, 13.4], [-8.42, 7.29, 14.26], [-6.32, 8.51, 15.12], [-8.42, 7.29, 16.84], [-6.32, 8.51, 17.7], [-6.32, -1.22, 18.55], [-6.32, 8.51, 20.27], [-6.35, -1.2, 21.13], [-8.44, 7.31, 21.99], [-6.32, -1.19, 23.74], [-8.44, 7.34, 24.53], [-6.28, 8.52, 25.28], [-10.52, -3.64, 6.71], [-8.42, -2.43, 7.38], [-10.52, -1.21, 8.28], [-8.42, -2.43, 9.97], [-10.53, -1.22, 10.84], [0.0, 0.0, 11.68], [-10.53, -1.22, 13.4], [0.0, 0.0, 14.26], [-8.42, -2.43, 15.12], [0.0, 0.0, 16.84], [-8.42, -2.43, 17.7], [-10.53, -1.22, 18.55], [-8.42, -2.43, 20.27], [-10.49, -1.24, 21.2], [-12.61, 7.25, 22.0], [-10.47, -1.21, 23.85], [-12.61, 7.15, 24.69], [-8.22, -2.47, 25.89], [-2.1, 3.65, 6.71], [-10.52, 1.22, 7.38], [-2.1, 6.08, 8.28], [-10.53, 1.21, 9.97], [-2.11, 6.08, 10.84], [-2.1, 3.65, 11.68], [-2.1, 6.08, 13.4], [-2.1, 3.65, 14.26], [-10.53, 1.22, 15.12], [-2.1, 3.65, 16.84], [-10.53, 1.22, 17.7], [-2.1, 6.08, 18.55], [-10.53, 1.22, 20.27], [-2.09, 6.07, 21.11], [-2.09, 3.62, 21.96], [-2.16, 6.01, 23.66], [-2.14, 3.61, 24.49], [-10.75, 1.12, 25.76], [-4.21, 7.29, 6.71], [-2.1, 8.51, 7.38], [-4.21, 9.73, 8.28], [-2.11, 8.51, 9.97], [-4.21, 9.72, 10.84], [-4.21, 7.29, 11.68], [-4.21, 9.72, 13.4], [-4.21, 7.29, 14.26], [-2.1, 8.51, 15.12], [-4.21, 7.29, 16.84], [-2.1, 8.51, 17.7], [-4.21, 9.72, 18.55], [-2.1, 8.51, 20.27], [-4.19, 9.73, 21.1], [-4.22, 7.28, 21.91], [-4.22, 9.64, 23.66], [-4.26, 7.25, 24.43], [-2.34, 8.18, 25.66], [-4.47, 1.68, 38.14], [-4.62, -0.52, 37.49], [-2.55, 1.0, 36.92], [-2.35, 3.24, 36.31], [-3.86, 0.03, 35.28], [-3.65, 2.28, 34.62], [-1.55, 3.83, 33.99], [-1.78, 1.59, 33.29], [-4.46, 1.67, 32.33], [-4.66, -0.58, 31.67], [-2.62, 0.98, 30.96], [-2.34, 3.25, 30.4], [-3.78, 0.02, 29.11], [-3.78, 2.41, 28.79], [-1.39, 3.58, 28.28], [-1.96, 1.44, 27.53], [-10.79, 1.16, 38.14], [-10.94, -1.04, 37.49], [-8.87, 0.48, 36.92], [-8.67, 2.72, 36.31], [-10.18, -0.49, 35.28], [-9.96, 1.76, 34.62], [-7.87, 3.31, 33.99], [-8.09, 1.06, 33.29], [-10.77, 1.19, 32.33], [-10.98, -1.06, 31.69], [-8.84, 0.49, 31.1], [-8.75, 2.71, 30.26], [-9.85, -0.32, 29.25], [-10.06, 1.85, 28.44], [-7.92, 3.2, 28.07], [-8.12, 0.9, 27.37], [-4.47, 10.01, 38.14], [-4.62, 7.82, 37.49], [-2.55, 9.34, 36.92], [-0.25, 0.64, 36.31], [-3.86, 8.37, 35.28], [-1.54, -0.33, 34.62], [-9.97, -2.42, 33.99], [-12.3, 6.27, 33.29], [-4.45, 10.02, 32.32], [-4.66, 7.76, 31.66], [-2.51, 9.33, 31.04], [-0.25, 0.66, 30.41], [-3.79, 8.33, 29.43], [-1.38, -0.45, 28.73], [-10.19, -2.27, 28.25], [-12.09, 6.56, 27.33], [-8.68, -1.45, 38.14], [-10.94, 7.3, 37.49], [-6.76, -2.12, 36.92], [-6.56, 0.12, 36.31], [-10.18, 7.84, 35.28], [-7.86, -0.85, 34.62], [-5.76, 0.7, 33.99], [-5.99, -1.54, 33.29], [-8.65, -1.47, 32.34], [-10.95, 7.19, 31.67], [-6.78, -2.15, 31.02], [-6.54, 0.09, 30.34], [-10.31, 7.81, 29.36], [-7.62, -1.05, 28.6], [-5.87, 0.77, 28.15], [-5.61, -1.39, 27.43], [-2.37, 7.41, 38.14], [-2.52, 5.21, 37.49], [-10.97, 3.09, 36.92], [-10.77, 5.33, 36.31], [-1.76, 5.76, 35.28], [-1.54, 8.01, 34.62], [-9.97, 5.91, 33.99], [-10.2, 3.67, 33.29], [-2.33, 7.41, 32.35], [-2.56, 5.17, 31.66], [-11.05, 3.09, 30.95], [-10.77, 5.3, 30.24], [-1.78, 5.81, 29.13], [-1.58, 8.13, 28.46], [-9.91, 5.88, 28.07], [-10.17, 3.77, 27.18], [-8.68, 6.89, 38.14], [-8.83, 4.69, 37.49], [-6.76, 6.21, 36.92], [-6.56, 8.45, 36.31], [-8.07, 5.24, 35.28], [-7.86, 7.49, 34.62], [-5.76, 9.04, 33.99], [-5.99, 6.79, 33.29], [-8.65, 6.87, 32.33], [-8.9, 4.63, 31.62], [-6.79, 6.2, 30.99], [-6.57, 8.46, 30.35], [-7.95, 5.25, 29.21], [-8.03, 7.64, 28.74], [-5.66, 8.77, 28.18], [-6.23, 6.62, 27.44], [-6.58, 4.28, 38.14], [-6.73, 2.09, 37.49], [-4.66, 3.61, 36.92], [-4.46, 5.85, 36.31], [-5.97, 2.64, 35.28], [-5.75, 4.88, 34.62], [-3.66, 6.43, 33.99], [-3.88, 4.19, 33.29], [-6.58, 4.29, 32.33], [-6.81, 2.05, 31.64], [-4.67, 3.6, 31.03], [-4.45, 5.84, 30.34], [-6.07, 2.63, 29.42], [-5.58, 4.73, 28.68], [-3.88, 6.54, 28.08], [-3.5, 4.33, 27.56]], "largest_force_eV_per_A": 0.028}, "run_times": ["structure search with the learned potential PET-MAD and D3 (256 atoms): 347 s on 16 vCPUs (AMD EPYC).", "r²SCAN+rVV10 potentials and edges of a bulk crystal in our DFT code (3 atoms): 9 s on 16 vCPUs (AMD EPYC).", "HSE06 band edges of a bulk crystal in our DFT code (3 atoms): 5 s on 16 vCPUs (AMD EPYC).", "r²SCAN+rVV10 relaxation of a slab in our DFT code, 3 runs (112 to 256 atoms): 95 to 1,182 s each on 16 vCPUs (AMD EPYC, Intel Xeon).", "r²SCAN+rVV10 single point of a slab in our DFT code (256 atoms): 492 s on 60 vCPUs (Intel Xeon).", "r²SCAN+rVV10 single point of a slab in our DFT code, 2 runs (112 to 144 atoms): 133 to 259 s each on 16 vCPUs (AMD EPYC)."]}